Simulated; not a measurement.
{"title": "Ordered monolayers of R–SO₃H (R = 1H,1H,2H,2H-perfluorodecyl) on bare Ta(110)", "method": "Plane-wave PAW DFT in VASP 6.6.1, at 0 K with no vibrations. rev-vdW-DF2 relaxed the structures, and r²SCAN+rVV10, optB88-vdW and BEEF-vdW are single points on those. The three vdW-DFs use VASP's recommended PAW datasets at 500 eV, and r²SCAN+rVV10 harder ones at 600 eV. The single points have real-space projectors, a dipole correction and on a metal a finer mesh of k-points than the relaxations. Smearing is Gaussian, of 0.15 eV on a metal and otherwise 0.03, and energies are extrapolated to none. At each density, rigid molecules with extended chains were packed from random starts, the learned potential PET-MAD-S with D3 relaxed and varied the best of those, and DFT relaxed the lowest few. The free molecule is the lowest of up to four conformers, with its chain extended.", "known_errors": "This kind of calculation missed our marks against measured monolayers, each of which was compared at its measured density, or else at the one with the lowest energy per molecule. For 33 layers the change of work function was off by 0.5 to 0.6 eV (69 to 87%, by the functional), mostly too negative, which is about as poor as guessing one value. Only 8 of those were measured from a clean face, and there rev-vdW-DF2 was off by 0.4 eV (56%). The tilts of 22 were off by 23° (109%), mostly too large. The thicknesses of 13 were off by 18%, and the densities of 18 by 19%, both mostly too small. The energies are unchecked. A second, harder search of 55 random layers found a packing over 0.1 eV lower for 3 of them, by up to 0.3 eV (16%). It moved their changes of work function, which depend strongly on the packing, by about 0.14 eV (12%) on average, and by up to 1.6 eV. Finer k-points moved 16 layers' energies by at most 0.02 eV (0.3% on average). The layer is a perfect crystal with at most three molecules in its cell, on a flat face. So small a cell can space the heads unevenly, which overstates a layer's crowding. A real layer has disordered chains, domains and pinholes, and may rebuild the face, as thiolates do on Cu, Ag and Au by binding adatoms. The search started from the stated form of the head, with acidic protons free to move, so another form may be lower. No barrier to forming the layer, or to its falling apart, was calculated. The energies leave out the entropy that a gas loses on binding, and any solvent, so they don't by themselves say which density forms. ", "face": {"name": "bare Ta(110)", "made": "The slab was cut from the bulk crystal, with 4 atomic layers. The lowest 2 are held at the bulk's places. It keeps the lattice constants of r²SCAN+rVV10, and was relaxed again in each layer's own cell."}, "molecule": {"formula": "C₁₀H₅F₁₇O₃S", "smiles": "OS(=O)(=O)CCC(F)(F)C(F)(F)C(F)(F)C(F)(F)C(F)(F)C(F)(F)C(F)(F)C(F)(F)F", "R": "1H,1H,2H,2H-perfluorodecyl"}, "equation": "R–SO₃H → RSO₃* + ½ H₂", "notation": "* marks what is on the face, and a negative energy is downhill from the clean face and the gas. A tilt is from the face's normal, and the thickness runs from the clean face's highest atom to each molecule's highest, both other than H, and is averaged over the cell's molecules. The change of work function is that of the vacuum level over the face, against that under the slab.", "layers": [{"molecules_per_nm²": 3.72, "area_per_molecule_Å²": 26.8, "molecules_in_the_cell": 2, "k_points": "4×8", "energy_of_the_equation_per_molecule_eV": {"rev-vdW-DF2": -3.14, "r²SCAN+rVV10": -3.57, "optB88-vdW": -3.74, "BEEF-vdW": -3.06}, "energy_per_area_in_rev-vdW-DF2_eV_per_nm²": -11.7, "change_of_work_function_eV": {"rev-vdW-DF2": -1.23, "r²SCAN+rVV10": -1.46, "optB88-vdW": -1.2, "BEEF-vdW": -1.1}, "work_function_of_the_clean_slab_eV": {"rev-vdW-DF2": 5.06, "r²SCAN+rVV10": 5.01, "optB88-vdW": 4.99, "BEEF-vdW": 5.01}, "tilt_of_each_tail_degrees": [15, 15], "thickness_Å": 16.4, "gauche_bonds_within_the_cell's_tails": 1, "each_molecule's_bonds_to_the_face_Å": ["O–Ta 2.23, O–Ta 2.28, O–Ta 2.28", "O–Ta 2.23, O–Ta 2.25, O–Ta 2.29"], "packings_relaxed_with_the_potential": 80, "DFT's_other_packings_above_it_eV_per_molecule": [0.04, 0.06]}, {"molecules_per_nm²": 3.26, "area_per_molecule_Å²": 30.7, "molecules_in_the_cell": 1, "k_points": "7×8", "energy_of_the_equation_per_molecule_eV": {"rev-vdW-DF2": -3.23, "r²SCAN+rVV10": -3.66, "optB88-vdW": -3.83, "BEEF-vdW": -3.2}, "energy_per_area_in_rev-vdW-DF2_eV_per_nm²": -10.5, "change_of_work_function_eV": {"rev-vdW-DF2": -1.34, "r²SCAN+rVV10": -1.56, "optB88-vdW": -1.32, "BEEF-vdW": -1.23}, "work_function_of_the_clean_slab_eV": {"rev-vdW-DF2": 5.0, "r²SCAN+rVV10": 5.0, "optB88-vdW": 4.98, "BEEF-vdW": 5.0}, "tilt_of_each_tail_degrees": [36], "thickness_Å": 14.9, "gauche_bonds_within_the_cell's_tails": 0, "each_molecule's_bonds_to_the_face_Å": ["O–Ta 2.25, O–Ta 2.25, O–Ta 2.25"], "packings_relaxed_with_the_potential": 80, "DFT's_other_packings_above_it_eV_per_molecule": [0.03, 0.12]}, {"molecules_per_nm²": 2.61, "area_per_molecule_Å²": 38.4, "molecules_in_the_cell": 1, "k_points": "6×8", "energy_of_the_equation_per_molecule_eV": {"rev-vdW-DF2": -3.13, "r²SCAN+rVV10": -3.55, "optB88-vdW": -3.67, "BEEF-vdW": -3.05}, "energy_per_area_in_rev-vdW-DF2_eV_per_nm²": -8.2, "change_of_work_function_eV": {"rev-vdW-DF2": -1.73, "r²SCAN+rVV10": -1.92, "optB88-vdW": -1.71, "BEEF-vdW": -1.63}, "work_function_of_the_clean_slab_eV": {"rev-vdW-DF2": 5.06, "r²SCAN+rVV10": 5.02, "optB88-vdW": 4.99, "BEEF-vdW": 5.01}, "tilt_of_each_tail_degrees": [50], "thickness_Å": 12.9, "gauche_bonds_within_the_cell's_tails": 0, "each_molecule's_bonds_to_the_face_Å": ["O–Ta 2.21, O–Ta 2.25, O–Ta 2.27"], "packings_relaxed_with_the_potential": 79, "DFT's_other_packings_above_it_eV_per_molecule": [0.01, 0.01]}], "between_the_densities": {"molecules_per_nm²_with_the_lowest_energy_per_molecule": {"rev-vdW-DF2": 3.26, "r²SCAN+rVV10": 3.26, "optB88-vdW": 3.26, "BEEF-vdW": 3.26}, "one_density_is_within_0.05_eV_of_the_lowest_in_every_method": true, "energy_of_each_added_molecule_eV": {"from 2.61 to 3.26 per nm²": {"rev-vdW-DF2": -3.6, "r²SCAN+rVV10": -4.1, "optB88-vdW": -4.4, "BEEF-vdW": -3.8}, "from 3.26 to 3.72 per nm²": {"rev-vdW-DF2": -2.5, "r²SCAN+rVV10": -3.0, "optB88-vdW": -3.1, "BEEF-vdW": -2.1}}, "note": "An added molecule's energy is a small difference between two layers, which magnifies their errors several times."}, "structure_of_one_layer": {"molecules_per_nm²": 3.26, "cell_Å": [[-5.705, 0.0, 0.0], [-0.951, -5.379, 0.0], [0.0, 0.0, 42.0]], "atoms_Å": ["Ta -3.80 -1.34 1.00 held", "Ta -2.85 0.00 3.33 held", "Ta -2.85 -4.05 5.66", "Ta -1.91 -2.74 8.02", "Ta -0.95 -1.34 1.00 held", "Ta 0.00 0.00 3.33 held", "Ta -5.71 -4.04 5.64", "Ta -4.72 -2.72 7.76", "Ta -2.85 -4.03 1.00 held", "Ta -1.90 -2.69 3.33 held", "Ta -0.95 -1.35 5.68", "Ta -0.02 0.00 8.03", "Ta -5.70 -4.03 1.00 held", "Ta -4.75 -2.69 3.33 held", "Ta -3.79 -1.33 5.65", "Ta -2.85 0.05 8.08", "O -2.68 -0.17 10.31", "S -1.49 -1.00 10.65", "O -1.64 -2.43 10.23", "O -0.20 -0.38 10.24", "C -1.42 -1.08 12.42", "C -0.17 -1.84 12.88", "C -0.36 -2.29 14.31", "F -0.83 -1.25 15.07", "F -1.31 -3.30 14.35", "C 0.94 -2.82 14.98", "F 1.42 -3.85 14.20", "F 1.86 -1.80 14.95", "C 0.78 -3.34 16.45", "F 0.19 -2.36 17.19", "F -0.04 -4.43 16.42", "C 2.12 -3.74 17.17", "F 2.93 -2.65 17.21", "F 2.72 -4.72 16.44", "C 1.92 -4.26 18.65", "F 1.05 -5.31 18.63", "F 1.38 -3.24 19.38", "C 3.24 -4.73 19.36", "F 3.74 -5.80 18.67", "F 4.15 -3.71 19.31", "C 3.06 -5.16 20.85", "F 2.16 -6.18 20.91", "F 2.59 -4.10 21.57", "C 4.36 -5.65 21.57", "F 4.88 -6.73 20.95", "F 5.29 -4.67 21.59", "F 4.05 -5.98 22.84", "H -1.45 -0.05 12.80", "H -2.35 -1.60 12.73", "H 0.01 -2.73 12.25", "H 0.72 -1.18 12.80"]}, "run_times": ["rev-vdW-DF2 relaxation of a molecule in VASP, with the learned potential PET-MAD-S choosing the steps, 3 runs (36 atoms): 554 to 1,291 s each on 32 vCPUs (AMD EPYC).", "single points of a molecule in VASP, in rev-vdW-DF2, optB88-vdW, BEEF-vdW (36 atoms): 1,272 s on 32 vCPUs (AMD EPYC).", "single points of a molecule in VASP, in r²SCAN+rVV10 (36 atoms): 409 s on 32 vCPUs (Intel Xeon).", "rev-vdW-DF2 relaxation of a molecule in VASP, with the learned potential PET-MAD-S choosing the steps (2 atoms): 160 s on 8 vCPUs (AMD EPYC).", "single points of a molecule in VASP, in rev-vdW-DF2, optB88-vdW, BEEF-vdW (2 atoms): 206 s on 8 vCPUs (AMD EPYC).", "single points of a molecule in VASP, in r²SCAN+rVV10 (2 atoms): 183 s on 8 vCPUs (AMD EPYC).", "search over packings with the learned potential PET-MAD-S and D3 (98 atoms): 499 s on 32 vCPUs (AMD EPYC).", "rev-vdW-DF2 relaxation in VASP, with the learned potential PET-MAD-S choosing the steps, 9 runs (51 to 98 atoms): 1,020 to 9,775 s each on 32 vCPUs (AMD EPYC, Intel Xeon).", "rev-vdW-DF2 relaxation in VASP, with the learned potential PET-MAD-S choosing the steps, 7 runs (16 to 28 atoms): 781 to 1,714 s each on 16 vCPUs (AMD EPYC, Intel Xeon).", "single points in VASP, in rev-vdW-DF2, optB88-vdW, BEEF-vdW, 4 runs (51 to 98 atoms): 2,256 to 6,059 s each on 32 vCPUs (AMD EPYC).", "single points in VASP, in r²SCAN+rVV10, 6 runs (16 to 98 atoms): 3,039 to 21,396 s each on 32 vCPUs (AMD EPYC, Intel Xeon).", "single points in VASP, in rev-vdW-DF2, with spin, 3 runs (51 to 98 atoms): 734 to 1,890 s each on 32 vCPUs (AMD EPYC, Intel Xeon).", "single points in VASP, in rev-vdW-DF2, optB88-vdW, BEEF-vdW, 4 runs (16 to 28 atoms): 1,907 to 4,039 s each on 16 vCPUs (AMD EPYC, Intel Xeon).", "search over packings with the learned potential PET-MAD-S and D3, 2 runs (51 to 55 atoms): 238 to 304 s each on 16 vCPUs (AMD EPYC)."]}